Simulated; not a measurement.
{"formula": "LuSc2Pd4Si4", "space_group": "Immm", "property": "Bader charges", "method": {"name": "r²SCAN, with Bader's analysis of the density", "program": "our DFT code", "known_error": "In our tests on over 100 crystals, our DFT code's and VASP's mean charges of an element differed by 0.01 e in the median, and by about 0.3 e at most, in perchlorates, where our DFT code's match a calculation with all the electrons."}, "notes": ["Sites are numbered by element in the order of the structure's list, and are given only where an element's atoms differ by 0.05 e or more.", "A Bader charge is not an oxidation state: in a salt it's usually smaller, and in an alloy it also counts how the atoms share the space.", "Our own script averages the atoms' charges, and gives any maximum of the density on a bond between two like atoms of a non-metal or metalloid to those atoms.", "Electrons between the atoms, as in an electride, count as an atom's unless the density has a maximum there."], "values": {"mean_charges_e": {"Lu": 1.72, "Sc": 1.6, "Pd": -0.93, "Si": -0.3}, "charges_of_unlike_sites_e": {"Si1": -0.77, "Si2": 0.17}, "mean_basin_volumes_Å3": {"Lu": 15.0, "Sc": 10.5, "Pd": 19.1, "Si": 16.8}}, "structure": {"cell": {"a": 3.97, "b": 6.895, "c": 13.16}, "sites": [["Lu", "2a", 0, 0, 0], ["Sc", "4j", 0.5, 0, 0.3782], ["Pd", "8l", 0, 0.299, 0.3265], ["Si", "4h", 0, 0.1775, 0.5], ["Si", "4i", 0, 0, 0.2235]], "relaxed_in": "r²SCAN", "starting_structure": "a guess, made by putting other elements into another crystal's structure, and relaxing or resizing it with learned potentials"}, "ground_state": {"method": "r²SCAN", "program": "our DFT code", "energy_above_hull_meV_per_atom": 0, "magnetic_order": "none"}, "run_times": {"this_property": ["Our DFT code, r²SCAN single point with Bader charges (11 atoms, 540 k-points): 18 s on 4 vCPUs (AMD EPYC)."]}}